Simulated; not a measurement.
{"series": "Wet etching by two HF, with 3 further water molecules: Si(OSiH₃)₂R–OSiH₃", "what_changes": "the group R on the centre", "about": "These values are gathered from the members' own records, and the series may have further members that aren't given here. A pair of members is compared in the methods that have both. The methods disagree on it if two put it in opposite orders, each by more than any stated margin, and it's otherwise too close to tell if one is within that margin. Signs are counted likewise. A percentage is null where the mean size is within the margin. Agreement between methods doesn't show that they're right.", "quantities": [{"quantity": "the free-energy barrier at 25 °C, in kJ/mol, as the largest rise from the separate reactants, their complex or an intermediate", "methods_and_checks": ["Each cluster is a free molecule, whose name gives the bond that breaks after a dash, or as atoms 1 and 2 of its SMILES, and one step's rate isn't a film's etch rate. The functionals' values are def2-TZVPD single points by PySCF 2.15.1, in SMD water unless another continuum is named, on B3LYP-D4's structures, which a learned potential proposed, and with B3LYP-D4's vibrations. Any CCSD(T) is Psi4 1.11's DLPNO, with MP2's correction to the basis limit and ωB97M-V's solvation. The separate reactants are the cluster alone, and the etchant with its waters, each at 1 mol/L but for water, which is pure. Every method's barrier is along the path whose top is the lowest found by ωB97M-V, though it may start from a minimum beside that path, and every method's highest free energy is on that same path, which needn't be the lowest by the other methods. These calculations missed their check against measurements. ωB97M-V's barriers are 13 kJ/mol (17%) off on average for molecules in water, and order 49 of 53 clearly different pairs rightly, but its differences are about as far off as the measured ones are large. Against films' etch rates it's 27 kJ/mol (30%) off for Si, Ge and their compounds, and 44 (54%) too low for metals' oxides. It orders only 24 of 35 clear pairs of films rightly, and wrongly makes nitride faster than silica in dilute HF, and Ge slower than Si in H₂O₂.", "The etchant's parts start together, and the cost of bringing them together from a dilute bath is left out."], "members": [{"member": "Si(OSiH₃)₂(OH)–OSiH₃", "note": "Associative. Its zero leaves out the coming together of HF and HF from a dilute bath, whose free energy is +4 kJ/mol by ωB97M-V at 1 mol/L, from three waters round each.", "ωB97M-V": 63.4, "PBE0-D3(BJ)": 69.5, "r²SCAN-D4": 58.0, "LC-ωPBE-D3(BJ)": 69.4, "ωB97M-V in C-PCM": 72.2}, {"member": "Si(OSiH₃)₂F–OSiH₃", "note": "Associative. Its zero leaves out the coming together of HF and HF from a dilute bath, whose free energy is +4 kJ/mol by ωB97M-V at 1 mol/L, from three waters round each.", "ωB97M-V": 57.7, "PBE0-D3(BJ)": 65.8, "r²SCAN-D4": 57.3, "LC-ωPBE-D3(BJ)": 63.5, "ωB97M-V in C-PCM": 75.1}, {"member": "Si(OSiH₃)₂(CH₃)–OSiH₃", "note": "Direct. Its zero leaves out the coming together of HF and HF from a dilute bath, whose free energy is +4 kJ/mol by ωB97M-V at 1 mol/L, from three waters round each.", "ωB97M-V": 75.3, "PBE0-D3(BJ)": 79.5, "r²SCAN-D4": 65.4, "LC-ωPBE-D3(BJ)": 77.8, "ωB97M-V in C-PCM": 89.7}], "agreement": {"margin": 4.0, "all methods": {"on_each_member's_sign": {"agree": 3, "disagree": 0}, "on_each_pair's_order": {"agree": 2, "disagree": 0, "too_close_to_tell": 1}}, "PBE0-D3(BJ) against ωB97M-V": {"on_each_member's_sign": {"agree": 3, "disagree": 0}, "on_each_pair's_order": {"agree": 2, "disagree": 0, "too_close_to_tell": 1}, "mean_difference": 6.13, "mean_absolute_difference_as_percent_of_the_mean_size": 9.4, "mean_absolute_difference_in_changes_between_members_as_percent_of_their_mean_size": 22.2}, "r²SCAN-D4 against ωB97M-V": {"on_each_member's_sign": {"agree": 3, "disagree": 0}, "on_each_pair's_order": {"agree": 2, "disagree": 0, "too_close_to_tell": 1}, "mean_difference": -5.23, "mean_absolute_difference_as_percent_of_the_mean_size": 8.0, "mean_absolute_difference_in_changes_between_members_as_percent_of_their_mean_size": 54.0}, "LC-ωPBE-D3(BJ) against ωB97M-V": {"on_each_member's_sign": {"agree": 3, "disagree": 0}, "on_each_pair's_order": {"agree": 3, "disagree": 0}, "mean_difference": 4.77, "mean_absolute_difference_as_percent_of_the_mean_size": 7.3, "mean_absolute_difference_in_changes_between_members_as_percent_of_their_mean_size": 19.9}, "ωB97M-V in C-PCM against ωB97M-V": {"on_each_member's_sign": {"agree": 3, "disagree": 0}, "on_each_pair's_order": {"agree": 2, "disagree": 0, "too_close_to_tell": 1}, "mean_difference": 13.5, "mean_absolute_difference_as_percent_of_the_mean_size": 20.7, "mean_absolute_difference_in_changes_between_members_as_percent_of_their_mean_size": 48.9}}}, {"quantity": "the path's highest free energy above the separate reactants at 25 °C, in kJ/mol", "methods_and_checks": ["Each cluster is a free molecule, whose name gives the bond that breaks after a dash, or as atoms 1 and 2 of its SMILES, and one step's rate isn't a film's etch rate. The functionals' values are def2-TZVPD single points by PySCF 2.15.1, in SMD water unless another continuum is named, on B3LYP-D4's structures, which a learned potential proposed, and with B3LYP-D4's vibrations. Any CCSD(T) is Psi4 1.11's DLPNO, with MP2's correction to the basis limit and ωB97M-V's solvation. The separate reactants are the cluster alone, and the etchant with its waters, each at 1 mol/L but for water, which is pure. Every method's barrier is along the path whose top is the lowest found by ωB97M-V, though it may start from a minimum beside that path, and every method's highest free energy is on that same path, which needn't be the lowest by the other methods. These calculations missed their check against measurements. ωB97M-V's barriers are 13 kJ/mol (17%) off on average for molecules in water, and order 49 of 53 clearly different pairs rightly, but its differences are about as far off as the measured ones are large. Against films' etch rates it's 27 kJ/mol (30%) off for Si, Ge and their compounds, and 44 (54%) too low for metals' oxides. It orders only 24 of 35 clear pairs of films rightly, and wrongly makes nitride faster than silica in dilute HF, and Ge slower than Si in H₂O₂.", "The etchant's parts start together, and the cost of bringing them together from a dilute bath is left out."], "members": [{"member": "Si(OSiH₃)₂(OH)–OSiH₃", "ωB97M-V": 63.4, "PBE0-D3(BJ)": 69.5, "r²SCAN-D4": 58.0, "LC-ωPBE-D3(BJ)": 69.4, "ωB97M-V in C-PCM": 72.2}, {"member": "Si(OSiH₃)₂F–OSiH₃", "ωB97M-V": 57.7, "PBE0-D3(BJ)": 65.8, "r²SCAN-D4": 57.3, "LC-ωPBE-D3(BJ)": 63.5, "ωB97M-V in C-PCM": 75.1}, {"member": "Si(OSiH₃)₂(CH₃)–OSiH₃", "ωB97M-V": 75.3, "PBE0-D3(BJ)": 79.5, "r²SCAN-D4": 65.4, "LC-ωPBE-D3(BJ)": 77.8, "ωB97M-V in C-PCM": 89.7}], "agreement": {"margin": 4.0, "all methods": {"on_each_member's_sign": {"agree": 3, "disagree": 0}, "on_each_pair's_order": {"agree": 2, "disagree": 0, "too_close_to_tell": 1}}, "PBE0-D3(BJ) against ωB97M-V": {"on_each_member's_sign": {"agree": 3, "disagree": 0}, "on_each_pair's_order": {"agree": 2, "disagree": 0, "too_close_to_tell": 1}, "mean_difference": 6.13, "mean_absolute_difference_as_percent_of_the_mean_size": 9.4, "mean_absolute_difference_in_changes_between_members_as_percent_of_their_mean_size": 22.2}, "r²SCAN-D4 against ωB97M-V": {"on_each_member's_sign": {"agree": 3, "disagree": 0}, "on_each_pair's_order": {"agree": 2, "disagree": 0, "too_close_to_tell": 1}, "mean_difference": -5.23, "mean_absolute_difference_as_percent_of_the_mean_size": 8.0, "mean_absolute_difference_in_changes_between_members_as_percent_of_their_mean_size": 54.0}, "LC-ωPBE-D3(BJ) against ωB97M-V": {"on_each_member's_sign": {"agree": 3, "disagree": 0}, "on_each_pair's_order": {"agree": 3, "disagree": 0}, "mean_difference": 4.77, "mean_absolute_difference_as_percent_of_the_mean_size": 7.3, "mean_absolute_difference_in_changes_between_members_as_percent_of_their_mean_size": 19.9}, "ωB97M-V in C-PCM against ωB97M-V": {"on_each_member's_sign": {"agree": 3, "disagree": 0}, "on_each_pair's_order": {"agree": 2, "disagree": 0, "too_close_to_tell": 1}, "mean_difference": 13.5, "mean_absolute_difference_as_percent_of_the_mean_size": 20.7, "mean_absolute_difference_in_changes_between_members_as_percent_of_their_mean_size": 48.9}}}]}